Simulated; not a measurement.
{"series": "Wet etching by HF₂⁻, with 3 further water molecules: Si(CH₃)₂ in a ring of O and SiH₂", "what_changes": "the ring's size", "about": "These values are gathered from the members' own records, and the series may have further members that aren't given here. A pair of members is compared in the methods that have both. The methods disagree on it if two put it in opposite orders, each by more than any stated margin, and it's otherwise too close to tell if one is within that margin. Signs are counted likewise. A percentage is null where the mean size is within the margin. Agreement between methods doesn't show that they're right.", "quantities": [{"quantity": "the free-energy barrier at 25 °C, in kJ/mol, as the largest rise from the separate reactants, their complex or an intermediate", "methods_and_checks": ["Each cluster is a free molecule, whose name gives the bond that breaks after a dash, or as atoms 1 and 2 of its SMILES, and one step's rate isn't a film's etch rate. The functionals' values are def2-TZVPD single points by PySCF 2.15.1, in SMD water unless another continuum is named, on B3LYP-D4's structures, which a learned potential proposed, and with B3LYP-D4's vibrations. Any CCSD(T) is Psi4 1.11's DLPNO, with MP2's correction to the basis limit and ωB97M-V's solvation. The separate reactants are the cluster alone, and the etchant with its waters, each at 1 mol/L but for water, which is pure. Every method's barrier is along the path whose top is the lowest found by ωB97M-V, though it may start from a minimum beside that path, and every method's highest free energy is on that same path, which needn't be the lowest by the other methods. These calculations missed their check against measurements. ωB97M-V's barriers are 13 kJ/mol (17%) off on average for molecules in water, and order 49 of 53 clearly different pairs rightly, but its differences are about as far off as the measured ones are large. Against films' etch rates it's 27 kJ/mol (30%) off for Si, Ge and their compounds, and 44 (54%) too low for metals' oxides. It orders only 24 of 35 clear pairs of films rightly, and wrongly makes nitride faster than silica in dilute HF, and Ge slower than Si in H₂O₂."], "members": [{"member": "Si(CH₃)₂–O in the ring Si(CH₃)₂O(SiH₂O)", "note": "Associative.", "ωB97M-V": 42.2, "PBE0-D3(BJ)": 45.0, "r²SCAN-D4": 36.4, "LC-ωPBE-D3(BJ)": 49.9, "ωB97M-V in C-PCM": 40.3}, {"member": "Si(CH₃)₂–O in the ring Si(CH₃)₂O(SiH₂O)₂", "note": "Associative.", "ωB97M-V": 96.8, "PBE0-D3(BJ)": 101.7, "r²SCAN-D4": 94.1, "LC-ωPBE-D3(BJ)": 103.8, "ωB97M-V in C-PCM": 98.2}, {"member": "Si(CH₃)₂–O in the ring Si(CH₃)₂O(SiH₂O)₃", "note": "Associative.", "ωB97M-V": 81.0, "PBE0-D3(BJ)": 86.1, "r²SCAN-D4": 74.8, "LC-ωPBE-D3(BJ)": 89.0, "ωB97M-V in C-PCM": 83.8}], "agreement": {"margin": 4.0, "all methods": {"on_each_member's_sign": {"agree": 3, "disagree": 0}, "on_each_pair's_order": {"agree": 3, "disagree": 0}}, "PBE0-D3(BJ) against ωB97M-V": {"on_each_member's_sign": {"agree": 3, "disagree": 0}, "on_each_pair's_order": {"agree": 3, "disagree": 0}, "mean_difference": 4.27, "mean_absolute_difference_as_percent_of_the_mean_size": 5.8, "mean_absolute_difference_in_changes_between_members_as_percent_of_their_mean_size": 4.2}, "r²SCAN-D4 against ωB97M-V": {"on_each_member's_sign": {"agree": 3, "disagree": 0}, "on_each_pair's_order": {"agree": 3, "disagree": 0}, "mean_difference": -4.9, "mean_absolute_difference_as_percent_of_the_mean_size": 6.7, "mean_absolute_difference_in_changes_between_members_as_percent_of_their_mean_size": 6.4}, "LC-ωPBE-D3(BJ) against ωB97M-V": {"on_each_member's_sign": {"agree": 3, "disagree": 0}, "on_each_pair's_order": {"agree": 3, "disagree": 0}, "mean_difference": 7.57, "mean_absolute_difference_as_percent_of_the_mean_size": 10.3, "mean_absolute_difference_in_changes_between_members_as_percent_of_their_mean_size": 1.8}, "ωB97M-V in C-PCM against ωB97M-V": {"on_each_member's_sign": {"agree": 3, "disagree": 0}, "on_each_pair's_order": {"agree": 3, "disagree": 0}, "mean_difference": 0.767, "mean_absolute_difference_as_percent_of_the_mean_size": 2.8, "mean_absolute_difference_in_changes_between_members_as_percent_of_their_mean_size": 8.6}}}, {"quantity": "the path's highest free energy above the separate reactants at 25 °C, in kJ/mol", "methods_and_checks": ["Each cluster is a free molecule, whose name gives the bond that breaks after a dash, or as atoms 1 and 2 of its SMILES, and one step's rate isn't a film's etch rate. The functionals' values are def2-TZVPD single points by PySCF 2.15.1, in SMD water unless another continuum is named, on B3LYP-D4's structures, which a learned potential proposed, and with B3LYP-D4's vibrations. Any CCSD(T) is Psi4 1.11's DLPNO, with MP2's correction to the basis limit and ωB97M-V's solvation. The separate reactants are the cluster alone, and the etchant with its waters, each at 1 mol/L but for water, which is pure. Every method's barrier is along the path whose top is the lowest found by ωB97M-V, though it may start from a minimum beside that path, and every method's highest free energy is on that same path, which needn't be the lowest by the other methods. These calculations missed their check against measurements. ωB97M-V's barriers are 13 kJ/mol (17%) off on average for molecules in water, and order 49 of 53 clearly different pairs rightly, but its differences are about as far off as the measured ones are large. Against films' etch rates it's 27 kJ/mol (30%) off for Si, Ge and their compounds, and 44 (54%) too low for metals' oxides. It orders only 24 of 35 clear pairs of films rightly, and wrongly makes nitride faster than silica in dilute HF, and Ge slower than Si in H₂O₂."], "members": [{"member": "Si(CH₃)₂–O in the ring Si(CH₃)₂O(SiH₂O)", "ωB97M-V": 42.2, "PBE0-D3(BJ)": 45.0, "r²SCAN-D4": 36.4, "LC-ωPBE-D3(BJ)": 49.9, "ωB97M-V in C-PCM": 40.3}, {"member": "Si(CH₃)₂–O in the ring Si(CH₃)₂O(SiH₂O)₂", "ωB97M-V": 96.8, "PBE0-D3(BJ)": 101.7, "r²SCAN-D4": 94.1, "LC-ωPBE-D3(BJ)": 103.8, "ωB97M-V in C-PCM": 98.2}, {"member": "Si(CH₃)₂–O in the ring Si(CH₃)₂O(SiH₂O)₃", "ωB97M-V": 81.0, "PBE0-D3(BJ)": 86.1, "r²SCAN-D4": 74.8, "LC-ωPBE-D3(BJ)": 89.0, "ωB97M-V in C-PCM": 83.8}], "agreement": {"margin": 4.0, "all methods": {"on_each_member's_sign": {"agree": 3, "disagree": 0}, "on_each_pair's_order": {"agree": 3, "disagree": 0}}, "PBE0-D3(BJ) against ωB97M-V": {"on_each_member's_sign": {"agree": 3, "disagree": 0}, "on_each_pair's_order": {"agree": 3, "disagree": 0}, "mean_difference": 4.27, "mean_absolute_difference_as_percent_of_the_mean_size": 5.8, "mean_absolute_difference_in_changes_between_members_as_percent_of_their_mean_size": 4.2}, "r²SCAN-D4 against ωB97M-V": {"on_each_member's_sign": {"agree": 3, "disagree": 0}, "on_each_pair's_order": {"agree": 3, "disagree": 0}, "mean_difference": -4.9, "mean_absolute_difference_as_percent_of_the_mean_size": 6.7, "mean_absolute_difference_in_changes_between_members_as_percent_of_their_mean_size": 6.4}, "LC-ωPBE-D3(BJ) against ωB97M-V": {"on_each_member's_sign": {"agree": 3, "disagree": 0}, "on_each_pair's_order": {"agree": 3, "disagree": 0}, "mean_difference": 7.57, "mean_absolute_difference_as_percent_of_the_mean_size": 10.3, "mean_absolute_difference_in_changes_between_members_as_percent_of_their_mean_size": 1.8}, "ωB97M-V in C-PCM against ωB97M-V": {"on_each_member's_sign": {"agree": 3, "disagree": 0}, "on_each_pair's_order": {"agree": 3, "disagree": 0}, "mean_difference": 0.767, "mean_absolute_difference_as_percent_of_the_mean_size": 2.8, "mean_absolute_difference_in_changes_between_members_as_percent_of_their_mean_size": 8.6}}}]}